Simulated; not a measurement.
{"material": "Imm2 Cu₂GeTe₃(010) on F-43m InAs(110)", "family": "metals on semiconductors and insulators", "design": {"substrate": "InAs", "film": "Cu2GeTe3", "fit": 1}, "method": "One abrupt interface between two stoichiometric slabs in vacuum, at 0 K, with the film strained to the substrate. Indices are on the axes of each space group's standard setting. Each crystal was relaxed beforehand in r²SCAN+rVV10 in VASP. The learned potential PET-MAD ranked its faces and endings, and with D3 chose the arrangement, and but for magnetic metals and some other magnets set the film's thinning and inner displacements and each slab's far face, which DFT holds as they are. r²SCAN+rVV10 in our DFT code (PAW, 480 eV, dipole correction) relaxed up to 6 Å on each side of the interface, and the same atoms of each slab alone, for up to three pairs of endings. The values are those of the pair with the highest work of separation less the cost of its two cuts, which is the potential's less what the bare slabs gain in DFT. Band edges are those of the unstrained bulk crystals in HSE06, plus any spin–orbit shift from r²SCAN in VASP, lined up by the atoms' potentials in each slab's middle, and followed to the interface along any field there.", "check_against_measurements": {"summary": "The barriers were compared with published measurements on 249 pairs, whatever face was measured and with a pair's two barriers related by its measured gap, and were 0.45 eV off for electrons and 0.53 for holes (root mean square), with the largest misses on wide gaps. Their differences between two substrates under one metal beat predicting none, though for electrons only narrowly without the gaps of over 5 eV, but those between two metals on one substrate didn't: they were 0.44 eV off against 0.38, though 70% of those measured at 0.2 eV or more had the right sign. The works were compared with those of 62 pairs, mostly from liquid drops on ceramics or glass and then raised by 28% (the median by which the solid metals' calculated surface energies exceed their liquids' measured surface tensions), and were 0.76 J/m² too high on average, most of all on nitrides, SiC and diamond, and their differences were worse than predicting none (1.04 against 0.54 J/m²). The dipole is unchecked. Where two metals' barriers were calculated to differ by 0.65 eV or more, the measured difference was typically a third of that, so a ranking of metals is the calculation's, and may not hold in real contacts. The 25 electron barriers that were calculated at 0.6 eV or less, with 1.5 eV or more for holes, were 0.5 eV too low on average. About a fifth of the library was added after this comparison: most of its magnets, ordered alloys and semimetals, every crystal of over 24 atoms, and those with Pr, Nd or a noble gas. Eleven electron barriers with those metals, seven of them Cr's, were then 0.77 eV off, or 0.43 without Cr on BN, which was 2.2 eV too low. Three more were stopped unfinished.", "properties": {"electron barrier": {"bar": "missed, with an error in a change of substrate of 0.63 eV, against a bar of 0.40 and 1.31 for predicting no change", "least_change_taken_as_resolved": "0.65 eV"}, "hole barrier": {"bar": "missed, with an error in a change of substrate of 0.80 eV, against a bar of 0.40 and 1.71 for predicting no change", "least_change_taken_as_resolved": "0.8 eV"}}, "failed": {"a barrier's change between two metals on one substrate": "an error of 0.44 eV, against a bar of 0.40 and 0.38 for predicting no change", "work of separation": "an error in a change of 1.04 J/m², against a bar of 0.45 and 0.54 for predicting no change"}}, "known_limit": "Against measurements of liquid metals on crystals with a gap, this method's works of separation did worse than predicting no change. They are those of ideal, clean faces, and can be many times the measured ones, above all on diamond, SiC and nitrides. Our DFT code often warns that a k-mesh, which is shifted off Γ, lacks the crystal's symmetry. For 107 bulk crystals with that warning, the HSE06 gaps were within 0.1 eV of VASP's. Its effect on the slabs is untested.", "warnings": ["Nothing tests how far the two crystals would react in time, or whether this interface could be grown. Other faces, endings or oxygen contents can give very different values."], "caution": "Some of these results are doubtful; see the notes after them.", "substrate": {"formula": "InAs", "space_group": "F-43m", "lattice_lengths_A": [6.088, 6.088, 6.088], "face": "(110)", "cells_in_the_ending": 1, "outer_planes_before_relaxing": "InAs, InAs at 2.2 Å", "on_the_relaxed_bare_face": "each element's outermost atom lies at a depth of 0.0 Å for As and 0.7 Å for In", "hse06_gap_eV": 0.29, "r2scan_rvv10_gap_without_spin_orbit_coupling_eV": 0.12, "spin_orbit_coupling_included": true, "bare_ionisation_energy_eV": 5.13, "bare_electron_affinity_eV": 4.84}, "film": {"formula": "Cu2GeTe3", "space_group": "Imm2", "lattice_lengths_A": [4.28, 12.592, 5.886], "face": "(010)", "cells_in_the_ending": 1, "outer_planes_before_relaxing": "CuTe, GeTe at 2.2 Å", "on_the_relaxed_bare_face": "each element's outermost atom lies at a depth of 0.0 Å for Te, 0.7 Å for Cu and 2.2 Å for Ge", "note": "The lattice lengths are the unstrained crystal's, and the bare levels the strained film's.", "bare_work_function_eV": 4.67}, "fit": "1 cell of Cu₂GeTe₃(010) on 1 of InAs(110), with [100] along [1-10], in 26.2 Å² and 34 atoms; the film is strained by +3.4% and +0.6% in the plane and −1.6% along its normal", "values": {"electron_barrier_eV": 0.09, "hole_barrier_eV": 0.2, "work_of_separation_J_per_m2": 1.03, "shortest_distance_across_A": 2.35, "interface_dipole_eV": -0.26}, "standard_errors": {"electron_barrier_eV": 0.2, "hole_barrier_eV": 0.2, "interface_dipole_eV": 0.2}, "definitions": {"electron_barrier_eV": "The substrate's conduction edge less the Fermi level.", "hole_barrier_eV": "The Fermi level less the substrate's valence edge.", "work_of_separation_J_per_m2": "The energy to part the interface into two relaxed slabs, with the film still strained.", "shortest_distance_across_A": "The shortest distance between an atom of the substrate and one of the film.", "interface_dipole_eV": "How far joining raises the film's levels against the substrate's, from where a common vacuum level puts them.", "standard_errors": "Rough allowances for tied endings, a field in a slab, charge in r²SCAN's bands or a semimetal's gap on the k-mesh. They aren't statistical, and leave out the method's own error."}, "search": ["the learned potential PET-MAD, with D3's dispersion, relaxed 32 placings, and has a work of separation of 1.06 J/m² for this one", "InAs ends, before relaxing and in one cell of its face, in InAs, InAs at 2.2 Å", "Cu₂GeTe₃ ends, before relaxing and in one cell of its face, in CuTe, GeTe at 2.2 Å"], "other_endings": [], "bonding": "shortest distance across 2.35 Å (Cu–As, the film's atom first); contacts within 1.17 times their covalent radii and 0.7 Å of both atoms' shortest: Cu–As 3.8 per nm² at 2.35 Å, Te–In 3.8 per nm² at 2.94 Å", "structure": {"cell_A": [[4.305, 0.0, 0.0], [0.0, 6.088, 0.0], [0.0, 0.0, 48.0]], "symbols": "In As In As In As In As In As In As In As In As In As In As In As Te Cu Ge Te Cu Te Te Cu Ge Te Cu Te", "substrate_atoms": 22, "positions_from_the_learned_potential_A": [[0.0, 0.43, 7.58], [2.16, 1.72, 6.85], [2.16, 3.03, 9.16], [0.01, 4.55, 9.28], [0.0, 0.02, 11.44], [2.16, 1.55, 11.38], [2.15, 3.04, 13.55], [0.0, 4.57, 13.55], [4.3, 6.09, 15.71], [2.15, 1.52, 15.71], [2.15, 3.04, 17.86], [4.3, 4.57, 17.86], [0.0, 0.0, 20.01], [2.15, 1.52, 20.01], [2.15, 3.04, 22.16], [0.0, 4.57, 22.16], [4.3, 0.01, 24.3], [2.15, 1.53, 24.32], [2.15, 3.04, 26.49], [4.3, 4.56, 26.43], [4.29, 0.16, 28.44], [2.14, 1.62, 28.69], [2.14, 1.46, 41.15], [4.29, 0.37, 40.43], [2.14, 2.8, 38.96], [4.29, 4.45, 38.94], [4.29, 6.03, 36.91], [2.14, 1.34, 36.79], [4.29, 4.4, 34.9], [2.14, 3.0, 34.84], [4.29, 5.9, 32.77], [2.14, 1.47, 32.77], [2.14, 2.94, 30.65], [4.29, 4.34, 30.66]], "relaxed_positions_A": [[0.0, 0.43, 7.58], [2.16, 1.72, 6.85], [2.16, 3.03, 9.16], [0.01, 4.55, 9.28], [0.0, 0.02, 11.44], [2.16, 1.55, 11.38], [2.15, 3.04, 13.55], [0.0, 4.57, 13.55], [4.3, 6.09, 15.71], [2.15, 1.52, 15.71], [2.15, 3.04, 17.86], [4.3, 4.57, 17.86], [0.0, 0.0, 20.01], [2.15, 1.52, 20.01], [2.15, 3.04, 22.16], [0.0, 4.57, 22.16], [4.3, 0.01, 24.29], [2.15, 1.53, 24.32], [2.15, 3.03, 26.49], [4.3, 4.56, 26.43], [4.29, 0.15, 28.44], [2.14, 1.62, 28.7], [2.14, 1.46, 41.18], [4.29, 0.37, 40.46], [2.14, 2.8, 38.98], [4.29, 4.45, 38.97], [4.29, 6.03, 36.94], [2.14, 1.34, 36.82], [4.29, 4.4, 34.94], [2.14, 3.01, 34.87], [4.29, 5.88, 32.79], [2.14, 1.5, 32.79], [2.14, 2.94, 30.65], [4.29, 4.34, 30.68]], "largest_force_eV_per_A": 0.057}, "notes_on_the_results": {"warnings": ["r²SCAN all but closes InAs's gap, so its edges are less sure.", "The Fermi level has reached r²SCAN's own conduction band, whose carriers hold it back, so the barriers are less sure. The edges are read just behind the relaxed atoms."]}, "run_times": ["structure search with the learned potential PET-MAD and D3 (34 atoms): 92 s on 16 vCPUs (AMD EPYC).", "r²SCAN+rVV10 potentials and edges of a bulk crystal in our DFT code (2 atoms): 4 s on 16 vCPUs (AMD EPYC).", "HSE06 band edges of a bulk crystal in our DFT code (2 atoms): 6 s on 16 vCPUs (AMD EPYC).", "r²SCAN+rVV10 relaxation of a slab in our DFT code, 3 runs (12 to 34 atoms): 26 to 92 s each on 16 vCPUs (AMD EPYC, Intel Xeon).", "r²SCAN+rVV10 single point of a slab in our DFT code, 3 runs (12 to 34 atoms): 19 to 91 s each on 16 vCPUs (Intel Xeon)."]}